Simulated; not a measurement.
{"material": "F-43m CdSe(110) on Pnma LaInO₃(001)", "family": "junctions of semiconductors and insulators", "design": {"substrate": "LaInO3", "film": "CdSe F-43m", "fit": 1}, "method": "One abrupt interface between two stoichiometric slabs in vacuum, at 0 K, with the film strained to the substrate. Indices are on the axes of each space group's standard setting. Each crystal was relaxed beforehand in r²SCAN+rVV10 in VASP. The learned potential PET-MAD ranked its faces and endings, and with D3 chose the arrangement, and but for magnetic metals and some other magnets set the film's thinning and inner displacements and each slab's far face, which DFT holds as they are. r²SCAN+rVV10 in our DFT code (PAW, 480 eV, dipole correction) relaxed up to 6 Å on each side of the interface, and the same atoms of each slab alone, for up to three pairs of endings. The values are those of the pair with the highest work of separation less the cost of its two cuts, which is the potential's less what the bare slabs gain in DFT. Band edges are those of the unstrained bulk crystals in HSE06, plus any spin–orbit shift from r²SCAN in VASP, lined up by the atoms' potentials in each slab's middle, and followed to the interface along any field there.", "check_against_measurements": {"summary": "The valence offsets were compared with published measurements on 103 pairs, whatever face was measured, and the conduction offsets on 40, many of them derived from measured gaps. They were 0.91 and 0.93 eV off (root mean square). Half of the valence offsets were within 0.38 eV, but 19 missed by over 1 eV, and the worst by 3.9 eV. Sorted afterwards, those with a face that is said to be made neutral by a partly filled plane, or with a warning of a field, did no better than predicting no change, and those with a gap of over 6 eV were about 1.2 eV off. The work and the dipole are unchecked. About a fifth of the library was added after this comparison: most of its magnets, ordered alloys and semimetals, every crystal of over 24 atoms, and those with Pr, Nd or a noble gas.", "properties": {"valence offset": {"bar": "missed, with a mean error in a change of 0.92 eV, against a bar of 0.35 and 1.76 for predicting no change", "least_change_taken_as_resolved": "0.95 eV"}, "conduction offset": {"bar": "missed, with a mean error in a change of 0.70 eV, against a bar of 0.35 and 1.42 for predicting no change", "least_change_taken_as_resolved": "0.95 eV"}}}, "known_limit": "Our DFT code often warns that a k-mesh, which is shifted off Γ, lacks the crystal's symmetry. For 107 bulk crystals with that warning, the HSE06 gaps were within 0.1 eV of VASP's. Its effect on the slabs is untested.", "warnings": ["Nothing tests how far the two crystals would react in time, or whether this interface could be grown. Other faces, endings or oxygen contents can give very different values."], "substrate": {"formula": "LaInO3", "space_group": "Pnma", "lattice_lengths_A": [5.941, 8.227, 5.723], "face": "(001)", "cells_in_the_ending": 1, "outer_planes_before_relaxing": "O₂, O at 0.5 Å, La₂In₂ at 1.1 Å, O at 1.8 Å", "on_the_relaxed_bare_face": "each element's outermost atom lies at a depth of 0.0 Å for O, 0.8 Å for La and 0.9 Å for In", "hse06_gap_eV": 4.35, "r2scan_rvv10_gap_without_spin_orbit_coupling_eV": 3.51, "spin_orbit_coupling_included": true, "bare_ionisation_energy_eV": 6.54, "bare_electron_affinity_eV": 2.19}, "film": {"formula": "CdSe", "space_group": "F-43m", "lattice_lengths_A": [6.111, 6.111, 6.111], "face": "(110)", "cells_in_the_ending": 1, "outer_planes_before_relaxing": "CdSe, CdSe at 2.2 Å", "on_the_relaxed_bare_face": "each element's outermost atom lies at a depth of 0.0 Å for Se and 0.8 Å for Cd", "note": "The lattice lengths are the unstrained crystal's, and the bare levels the strained film's.", "hse06_gap_eV": 1.39, "r2scan_rvv10_gap_without_spin_orbit_coupling_eV": 1.01, "spin_orbit_coupling_included": true, "bare_ionisation_energy_eV": 6.13, "bare_electron_affinity_eV": 4.74}, "fit": "2 cells of CdSe(110) on 1 of LaInO₃(001), with [001] along [100], in 48.9 Å² and 114 atoms; the film is strained by −2.8% and −4.8% in the plane and +3.8% along its normal", "values": {"valence_offset_eV": 1.13, "conduction_offset_eV": -1.83, "work_of_separation_J_per_m2": 1.17, "shortest_distance_across_A": 2.27, "interface_dipole_eV": 0.72, "alignment": "straddling (type I), with the lower conduction edge in CdSe and the higher valence edge in CdSe"}, "standard_errors": {}, "definitions": {"valence_offset_eV": "The film's valence edge less the substrate's.", "conduction_offset_eV": "The film's conduction edge less the substrate's.", "work_of_separation_J_per_m2": "The energy to part the interface into two relaxed slabs, with the film still strained.", "shortest_distance_across_A": "The shortest distance between an atom of the substrate and one of the film.", "interface_dipole_eV": "How far joining raises the film's levels against the substrate's, from where a common vacuum level puts them."}, "search": ["the learned potential PET-MAD, with D3's dispersion, relaxed 32 placings, and has a work of separation of 1.19 J/m² for this one", "LaInO₃ ends, before relaxing and in one cell of its face, in O₂, O at 0.5 Å, La₂In₂ at 1.1 Å, O at 1.8 Å", "CdSe ends, before relaxing and in one cell of its face, in CdSe, CdSe at 2.2 Å"], "other_endings": [], "bonding": "shortest distance across 2.27 Å (Cd–O, the film's atom first); contacts within 1.17 times their covalent radii and 0.7 Å of both atoms' shortest: Cd–O 6.1 per nm² at 2.27–2.32 Å, Se–In 4.1 per nm² at 2.91 Å, Se–La 8.2 per nm² at 3.39–3.46 Å", "structure": {"cell_A": [[5.941, 0.0, 0.0], [0.0, 8.227, 0.0], [0.0, 0.0, 57.6]], "symbols": "O O O La In In La O O O O O O La In In La O O O O O O La In In La O O O O O O La In In La O O O O O O La In In La O O O O O O La In In La O O O O O O La In In La O O O Cd Se Cd Se Cd Se Cd Se Cd Se Cd Se Cd Se Cd Se Cd Se Cd Se Cd Se Cd Se Cd Se Cd Se Cd Se Cd Se Cd Se Cd Se Cd Se Cd Se Cd Se Cd Se", "substrate_atoms": 70, "positions_from_the_learned_potential_A": [[2.0, 3.94, 7.24], [2.0, 0.19, 7.24], [0.22, 6.17, 7.69], [3.08, 2.07, 8.02], [0.11, 8.22, 8.15], [0.11, 4.13, 8.15], [2.64, 6.18, 7.99], [5.57, 2.06, 8.41], [4.17, 4.57, 9.16], [4.18, 7.76, 9.17], [1.1, 4.47, 10.0], [1.11, 7.86, 10.0], [2.68, 2.06, 10.29], [5.61, 6.17, 10.82], [2.99, 8.22, 10.94], [2.99, 4.12, 10.94], [0.33, 2.06, 11.06], [3.25, 6.17, 11.59], [4.74, 3.59, 12.09], [4.74, 0.53, 12.09], [1.79, 3.62, 12.69], [1.79, 0.5, 12.69], [0.27, 6.17, 13.15], [3.29, 2.06, 13.72], [0.0, 0.0, 13.81], [0.0, 4.11, 13.81], [2.65, 6.17, 13.9], [5.67, 2.06, 14.46], [4.15, 4.61, 14.93], [4.15, 7.73, 14.93], [1.18, 4.61, 15.55], [1.18, 7.73, 15.55], [2.7, 2.06, 16.02], [5.62, 6.17, 16.58], [2.97, 0.0, 16.67], [2.97, 4.11, 16.67], [0.32, 2.06, 16.76], [3.24, 6.17, 17.32], [4.76, 3.62, 17.79], [4.76, 0.5, 17.79], [1.79, 3.62, 18.41], [1.79, 0.5, 18.41], [0.27, 6.17, 18.88], [3.29, 2.06, 19.44], [0.0, 0.0, 19.53], [0.0, 4.11, 19.53], [2.65, 6.17, 19.62], [5.67, 2.06, 20.19], [4.15, 4.61, 20.65], [4.15, 7.73, 20.65], [1.23, 4.6, 21.26], [1.22, 7.75, 21.26], [2.71, 2.05, 21.75], [5.6, 6.17, 22.26], [2.98, 0.02, 22.44], [2.98, 4.09, 22.44], [0.34, 2.05, 22.45], [3.21, 6.17, 23.05], [4.92, 3.79, 23.27], [4.93, 0.31, 23.27], [1.86, 3.58, 24.29], [1.86, 0.53, 24.29], [0.34, 6.17, 24.65], [2.99, 2.06, 25.74], [5.84, 0.0, 25.14], [5.83, 4.1, 25.14], [2.68, 6.16, 25.33], [5.38, 2.05, 25.72], [4.12, 4.55, 26.24], [4.12, 7.77, 26.25], [0.01, 6.15, 49.57], [1.31, 8.21, 50.36], [2.49, 8.21, 48.04], [4.1, 6.15, 47.8], [5.53, 6.14, 45.59], [1.19, 8.2, 45.7], [2.5, 8.19, 43.41], [4.11, 6.13, 43.41], [5.47, 6.13, 41.17], [1.14, 8.19, 41.17], [2.5, 8.19, 38.93], [4.11, 6.13, 38.93], [5.47, 6.13, 36.68], [1.14, 8.19, 36.68], [2.5, 8.19, 34.44], [4.11, 6.13, 34.44], [5.57, 6.14, 32.29], [1.14, 0.03, 32.2], [2.53, 8.13, 30.0], [4.19, 6.15, 30.05], [5.09, 6.16, 27.62], [1.25, 8.08, 27.7], [0.01, 2.04, 49.57], [1.31, 4.09, 50.36], [2.49, 4.09, 48.04], [4.1, 2.04, 47.8], [5.53, 2.03, 45.59], [1.19, 4.08, 45.7], [2.5, 4.08, 43.41], [4.11, 2.02, 43.41], [5.47, 2.02, 41.17], [1.14, 4.08, 41.17], [2.5, 4.08, 38.93], [4.11, 2.02, 38.93], [5.47, 2.02, 36.68], [1.14, 4.08, 36.68], [2.5, 4.08, 34.44], [4.11, 2.02, 34.44], [5.39, 2.03, 32.17], [1.14, 4.03, 32.2], [2.53, 4.17, 30.0], [4.06, 2.04, 29.88], [5.8, 2.05, 27.98], [1.25, 4.24, 27.7]], "relaxed_positions_A": [[2.0, 3.94, 7.24], [2.0, 0.19, 7.24], [0.22, 6.17, 7.69], [3.08, 2.07, 8.02], [0.11, 8.22, 8.15], [0.11, 4.13, 8.15], [2.64, 6.18, 7.99], [5.57, 2.06, 8.41], [4.17, 4.57, 9.16], [4.18, 7.76, 9.17], [1.1, 4.47, 10.0], [1.11, 7.86, 10.0], [2.68, 2.06, 10.29], [5.61, 6.17, 10.82], [2.99, 8.22, 10.94], [2.99, 4.12, 10.94], [0.33, 2.06, 11.06], [3.25, 6.17, 11.59], [4.74, 3.59, 12.09], [4.74, 0.53, 12.09], [1.79, 3.62, 12.69], [1.79, 0.5, 12.69], [0.27, 6.17, 13.15], [3.29, 2.06, 13.72], [0.0, 0.0, 13.81], [0.0, 4.11, 13.81], [2.65, 6.17, 13.9], [5.67, 2.06, 14.46], [4.15, 4.61, 14.93], [4.15, 7.73, 14.93], [1.18, 4.61, 15.55], [1.18, 7.73, 15.55], [2.7, 2.06, 16.02], [5.62, 6.17, 16.58], [2.97, 0.0, 16.67], [2.97, 4.11, 16.67], [0.32, 2.06, 16.76], [3.24, 6.17, 17.32], [4.76, 3.62, 17.79], [4.76, 0.5, 17.79], [1.79, 3.62, 18.41], [1.79, 0.5, 18.41], [0.27, 6.17, 18.88], [3.29, 2.06, 19.44], [0.0, 0.0, 19.53], [0.0, 4.11, 19.53], [2.65, 6.17, 19.62], [5.67, 2.06, 20.19], [4.15, 4.61, 20.65], [4.15, 7.73, 20.65], [1.22, 4.59, 21.27], [1.22, 7.75, 21.27], [2.7, 2.06, 21.77], [5.61, 6.17, 22.26], [2.98, 0.02, 22.43], [2.98, 4.09, 22.43], [0.33, 2.05, 22.44], [3.21, 6.17, 23.05], [4.91, 3.79, 23.3], [4.91, 0.32, 23.3], [1.85, 3.58, 24.28], [1.85, 0.53, 24.29], [0.35, 6.17, 24.68], [3.0, 2.06, 25.68], [5.83, 0.0, 25.15], [5.83, 4.1, 25.15], [2.71, 6.17, 25.32], [5.39, 2.05, 25.74], [4.13, 4.57, 26.27], [4.13, 7.77, 26.27], [0.02, 6.17, 49.6], [1.32, 8.23, 50.39], [2.51, 8.23, 48.07], [4.11, 6.17, 47.83], [5.54, 6.16, 45.62], [1.21, 8.22, 45.73], [2.52, 8.21, 43.44], [4.12, 6.15, 43.44], [5.49, 6.15, 41.2], [1.15, 8.21, 41.2], [2.52, 8.21, 38.96], [4.12, 6.15, 38.96], [5.49, 6.15, 36.72], [1.15, 8.21, 36.71], [2.52, 8.21, 34.47], [4.12, 6.15, 34.47], [5.58, 6.15, 32.3], [1.15, 0.04, 32.23], [2.52, 8.13, 30.0], [4.19, 6.16, 30.08], [5.12, 6.17, 27.62], [1.25, 8.09, 27.71], [0.02, 2.06, 49.6], [1.32, 4.11, 50.39], [2.51, 4.11, 48.07], [4.11, 2.06, 47.83], [5.54, 2.04, 45.62], [1.21, 4.1, 45.73], [2.52, 4.1, 43.44], [4.12, 2.04, 43.44], [5.49, 2.04, 41.2], [1.15, 4.1, 41.2], [2.52, 4.1, 38.96], [4.12, 2.04, 38.96], [5.49, 2.04, 36.72], [1.15, 4.1, 36.71], [2.52, 4.1, 34.47], [4.12, 2.04, 34.47], [5.4, 2.04, 32.18], [1.15, 4.05, 32.23], [2.52, 4.18, 30.0], [4.06, 2.04, 29.92], [5.77, 2.05, 27.97], [1.25, 4.24, 27.71]], "largest_force_eV_per_A": 0.071}, "run_times": ["structure search with the learned potential PET-MAD and D3 (114 atoms): 359 s on 16 vCPUs (AMD EPYC).", "r²SCAN+rVV10 potentials and edges of a bulk crystal in our DFT code, 2 runs (2 to 20 atoms): 6 to 13 s each on 16 vCPUs (AMD EPYC, Intel Xeon).", "HSE06 band edges of a bulk crystal in our DFT code (20 atoms): 16 s on 60 vCPUs (AMD EPYC).", "HSE06 band edges of a bulk crystal in our DFT code (2 atoms): 11 s on 16 vCPUs (Intel Xeon).", "r²SCAN+rVV10 relaxation of a slab in our DFT code, 3 runs (44 to 114 atoms): 36 to 679 s each on 16 vCPUs (AMD EPYC).", "r²SCAN+rVV10 single point of a slab in our DFT code, 3 runs (44 to 114 atoms): 64 to 276 s each on 16 vCPUs (AMD EPYC, Intel Xeon)."]}